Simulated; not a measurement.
{"material": "R3m InSe(0001) on I-42d AgGaSe₂(110)", "family": "junctions of semiconductors and insulators", "design": {"substrate": "AgGaSe2", "film": "InSe R3m", "fit": 1}, "method": "One abrupt interface between two stoichiometric slabs in vacuum, at 0 K, with the film strained to the substrate. Indices are on the axes of each space group's standard setting. Each crystal was relaxed beforehand in r²SCAN+rVV10 in VASP. The learned potential PET-MAD ranked its faces and endings, and with D3 chose the arrangement, and but for magnetic metals and some other magnets set the film's thinning and inner displacements and each slab's far face, which DFT holds as they are. r²SCAN+rVV10 in our DFT code (PAW, 480 eV, dipole correction) relaxed up to 6 Å on each side of the interface, and the same atoms of each slab alone, for up to three pairs of endings. The values are those of the pair with the highest work of separation less the cost of its two cuts, which is the potential's less what the bare slabs gain in DFT. Band edges are those of the unstrained bulk crystals in HSE06, plus any spin–orbit shift from r²SCAN in VASP, lined up by the atoms' potentials in each slab's middle, and followed to the interface along any field there.", "check_against_measurements": {"summary": "The valence offsets were compared with published measurements on 103 pairs, whatever face was measured, and the conduction offsets on 40, many of them derived from measured gaps. They were 0.91 and 0.93 eV off (root mean square). Half of the valence offsets were within 0.38 eV, but 19 missed by over 1 eV, and the worst by 3.9 eV. Sorted afterwards, those with a face that is said to be made neutral by a partly filled plane, or with a warning of a field, did no better than predicting no change, and those with a gap of over 6 eV were about 1.2 eV off. The work and the dipole are unchecked. About a fifth of the library was added after this comparison: most of its magnets, ordered alloys and semimetals, every crystal of over 24 atoms, and those with Pr, Nd or a noble gas.", "properties": {"valence offset": {"bar": "missed, with a mean error in a change of 0.92 eV, against a bar of 0.35 and 1.76 for predicting no change", "least_change_taken_as_resolved": "0.95 eV"}, "conduction offset": {"bar": "missed, with a mean error in a change of 0.70 eV, against a bar of 0.35 and 1.42 for predicting no change", "least_change_taken_as_resolved": "0.95 eV"}}}, "known_limit": "Our DFT code often warns that a k-mesh, which is shifted off Γ, lacks the crystal's symmetry. For 107 bulk crystals with that warning, the HSE06 gaps were within 0.1 eV of VASP's. Its effect on the slabs is untested.", "warnings": ["Nothing tests how far the two crystals would react in time, or whether this interface could be grown. Other faces, endings or oxygen contents can give very different values."], "substrate": {"formula": "AgGaSe2", "space_group": "I-42d", "lattice_lengths_A": [5.982, 5.982, 10.955], "face": "(110)", "cells_in_the_ending": 1, "outer_planes_before_relaxing": "AgGaSe₂, AgGaSe₂ at 2.2 Å", "on_the_relaxed_bare_face": "each element's outermost atom lies at a depth of 0.0 Å for Se, 1.1 Å for Ag and 1.1 Å for Ga", "hse06_gap_eV": 1.39, "r2scan_rvv10_gap_without_spin_orbit_coupling_eV": 0.83, "spin_orbit_coupling_included": true, "bare_ionisation_energy_eV": 5.96, "bare_electron_affinity_eV": 4.58}, "film": {"formula": "InSe", "space_group": "R3m", "lattice_lengths_A": [4.022, 4.022, 25.297], "face": "(0001)", "cells_in_the_ending": 1, "outer_planes_before_relaxing": "Se, In at 1.3 Å", "on_the_relaxed_bare_face": "each element's outermost atom lies at a depth of 0.0 Å for Se and 1.3 Å for In", "note": "The lattice lengths are the unstrained crystal's, and the bare levels the strained film's.", "hse06_gap_eV": 1.12, "r2scan_rvv10_gap_without_spin_orbit_coupling_eV": 0.8, "spin_orbit_coupling_included": true, "bare_ionisation_energy_eV": 5.63, "bare_electron_affinity_eV": 4.5}, "fit": "7 cells of InSe(0001) on 2 of AgGaSe₂(110), with [10-10] along [1-11], in 92.7 Å² and 172 atoms; the film is strained by −0.7% and −4.9% in the plane and +1.9% along its normal", "values": {"valence_offset_eV": 0.33, "conduction_offset_eV": 0.07, "work_of_separation_J_per_m2": 0.19, "shortest_distance_across_A": 3.37, "interface_dipole_eV": -0.0, "alignment": "between types I and II, as the two conduction edges are nearly level"}, "standard_errors": {}, "definitions": {"valence_offset_eV": "The film's valence edge less the substrate's.", "conduction_offset_eV": "The film's conduction edge less the substrate's.", "work_of_separation_J_per_m2": "The energy to part the interface into two relaxed slabs, with the film still strained.", "shortest_distance_across_A": "The shortest distance between an atom of the substrate and one of the film.", "interface_dipole_eV": "How far joining raises the film's levels against the substrate's, from where a common vacuum level puts them."}, "search": ["the learned potential PET-MAD, with D3's dispersion, relaxed 32 placings, and has a work of separation of 0.21 J/m² for this one", "AgGaSe₂ ends, before relaxing and in one cell of its face, in AgGaSe₂, AgGaSe₂ at 2.2 Å", "InSe ends, before relaxing and in one cell of its face, in Se, In at 1.3 Å"], "other_endings": [], "bonding": "shortest distance across 3.37 Å (Se–Se, the film's atom first); contacts within 1.17 times their covalent radii and 0.7 Å of both atoms' shortest: none", "structure": {"cell_A": [[6.92, 0.0, 0.0], [3.42, 13.391, 0.0], [0.0, 0.0, 61.44]], "symbols": "Se Ag Ga Se Se Ag Ga Se Se Ag Ga Se Se Ag Ga Se Se Ag Ga Se Se Ag Ga Se Se Ag Ga Se Se Ag Ga Se Se Ag Ga Se Se Ag Ga Se Se Ag Ga Se Se Ag Ga Se Se Ag Ga Se Se Ag Ga Se Se Ag Ga Se Se Ag Ga Se Se Ag Ga Se Se Ag Ga Se Se Ag Ga Se Se Ag Ga Se Se Ag Ga Se Se Ag Ga Se Se In In Se Se In In Se Se In In Se Se In In Se Se In In Se Se In In Se Se In In Se Se In In Se Se In In Se Se In In Se Se In In Se Se In In Se Se In In Se Se In In Se Se In In Se Se In In Se Se In In Se Se In In Se Se In In Se Se In In Se Se In In Se", "substrate_atoms": 88, "positions_from_the_learned_potential_A": [[2.89, 6.03, 6.85], [2.32, 3.78, 7.96], [6.45, 0.19, 7.97], [6.92, 2.49, 7.51], [6.27, 5.83, 9.42], [7.17, 13.24, 9.27], [6.02, 3.42, 9.53], [3.77, 2.53, 9.72], [7.19, 2.64, 11.51], [6.9, 0.01, 11.66], [2.58, 3.34, 11.65], [2.69, 5.75, 11.74], [3.59, 2.41, 13.63], [6.05, 3.35, 13.76], [3.46, 0.0, 13.76], [6.33, 5.96, 13.89], [2.87, 5.96, 15.74], [2.58, 3.35, 15.87], [6.92, 0.0, 15.87], [7.05, 2.41, 16.0], [6.17, 5.76, 17.86], [3.46, 0.0, 17.99], [6.05, 3.35, 17.99], [3.75, 2.61, 18.12], [7.21, 2.61, 19.97], [6.92, 0.0, 20.1], [2.58, 3.35, 20.1], [2.71, 5.76, 20.23], [3.59, 2.41, 22.09], [6.05, 3.35, 22.22], [3.46, 0.0, 22.22], [6.33, 5.96, 22.35], [2.88, 5.97, 24.23], [2.58, 3.35, 24.33], [0.01, 0.02, 24.32], [7.03, 2.43, 24.47], [6.23, 5.75, 26.29], [7.09, 13.1, 26.66], [5.98, 3.35, 26.46], [3.72, 2.45, 26.54], [7.11, 2.73, 28.48], [6.47, 0.16, 28.04], [2.3, 3.72, 27.96], [2.66, 5.7, 29.06], [8.06, 12.72, 6.85], [7.49, 10.48, 7.96], [4.7, 6.89, 7.97], [5.17, 9.19, 7.51], [4.52, 12.53, 9.42], [2.0, 6.54, 9.27], [4.27, 10.12, 9.53], [8.94, 9.23, 9.72], [5.44, 9.34, 11.51], [5.15, 6.71, 11.66], [7.75, 10.03, 11.65], [7.86, 12.45, 11.74], [8.76, 9.1, 13.63], [4.29, 10.04, 13.76], [8.63, 6.7, 13.76], [4.58, 12.66, 13.89], [8.04, 12.66, 15.74], [7.76, 10.04, 15.87], [5.17, 6.7, 15.87], [5.3, 9.1, 16.0], [4.42, 12.45, 17.86], [8.63, 6.7, 17.99], [4.29, 10.04, 17.99], [8.92, 9.31, 18.12], [5.46, 9.31, 19.97], [5.17, 6.7, 20.1], [7.76, 10.04, 20.1], [7.88, 12.45, 20.23], [8.76, 9.1, 22.09], [4.29, 10.04, 22.22], [8.63, 6.7, 22.22], [4.58, 12.66, 22.35], [8.05, 12.66, 24.22], [7.73, 10.04, 24.32], [5.19, 6.7, 24.33], [5.27, 9.11, 24.46], [4.49, 12.45, 26.26], [1.91, 6.42, 26.67], [4.2, 10.05, 26.43], [8.85, 9.17, 26.57], [5.32, 9.46, 28.47], [4.71, 6.9, 28.08], [7.44, 10.46, 27.98], [7.82, 12.44, 29.08], [3.57, 5.3, 54.59], [4.75, 7.22, 53.26], [4.77, 7.22, 50.48], [7.05, 3.39, 49.15], [4.73, 7.22, 46.0], [5.93, 5.31, 44.67], [5.93, 5.3, 41.88], [4.73, 7.21, 40.56], [5.89, 5.31, 37.41], [7.07, 7.22, 36.09], [3.63, 9.16, 33.33], [5.9, 5.31, 31.93], [7.03, 3.39, 54.59], [8.22, 5.3, 53.26], [8.23, 5.3, 50.48], [3.59, 1.47, 49.15], [8.2, 5.31, 46.0], [2.47, 3.4, 44.67], [2.47, 3.39, 41.88], [8.2, 5.3, 40.56], [2.44, 3.4, 37.41], [3.62, 5.31, 36.07], [7.07, 7.21, 33.31], [2.43, 3.38, 31.97], [3.54, 12.96, 54.59], [1.31, 1.48, 53.26], [1.32, 1.48, 50.48], [7.02, 11.04, 49.15], [1.29, 1.48, 46.0], [5.9, 12.96, 44.67], [5.9, 12.96, 41.88], [1.29, 1.47, 40.56], [5.87, 12.96, 37.41], [3.63, 1.49, 36.08], [7.07, 3.4, 33.27], [5.84, 12.96, 31.97], [3.58, 1.48, 54.59], [4.77, 3.39, 53.26], [4.78, 3.39, 50.48], [3.56, 12.95, 49.15], [4.74, 3.4, 46.0], [5.94, 1.49, 44.67], [5.94, 1.48, 41.88], [4.74, 3.39, 40.56], [5.9, 1.48, 37.41], [7.09, 3.4, 36.07], [3.64, 5.31, 33.28], [5.88, 1.47, 31.95], [3.56, 9.13, 54.59], [4.74, 11.04, 53.26], [4.76, 11.04, 50.48], [7.04, 7.21, 49.15], [4.72, 11.05, 46.0], [5.92, 9.14, 44.67], [5.91, 9.13, 41.88], [4.72, 11.04, 40.56], [5.88, 9.13, 37.41], [7.07, 11.05, 36.08], [3.58, 12.97, 33.31], [5.89, 9.12, 31.99], [7.01, 11.04, 54.59], [8.2, 12.96, 53.26], [8.21, 12.96, 50.48], [3.57, 9.13, 49.15], [8.17, 12.96, 46.0], [9.37, 11.05, 44.67], [9.37, 11.04, 41.88], [8.17, 12.95, 40.56], [9.33, 11.05, 37.41], [3.59, 12.97, 36.09], [3.62, 1.47, 33.3], [9.35, 11.04, 31.98], [7.02, 7.22, 54.59], [8.21, 9.13, 53.26], [8.22, 9.13, 50.48], [3.58, 5.3, 49.15], [8.19, 9.13, 46.0], [2.46, 7.22, 44.67], [2.46, 7.22, 41.88], [8.18, 9.13, 40.56], [2.42, 7.22, 37.41], [3.61, 9.14, 36.1], [7.07, 11.06, 33.29], [2.44, 7.26, 32.02]], "relaxed_positions_A": [[2.89, 6.03, 6.85], [2.32, 3.78, 7.96], [6.45, 0.19, 7.97], [6.92, 2.49, 7.51], [6.27, 5.83, 9.42], [7.17, 13.24, 9.27], [6.02, 3.42, 9.53], [3.77, 2.53, 9.72], [7.19, 2.64, 11.51], [6.9, 0.01, 11.66], [2.58, 3.34, 11.65], [2.69, 5.75, 11.74], [3.59, 2.41, 13.63], [6.05, 3.35, 13.76], [3.46, 0.0, 13.76], [6.33, 5.96, 13.89], [2.87, 5.96, 15.74], [2.58, 3.35, 15.87], [6.92, 0.0, 15.87], [7.05, 2.41, 16.0], [6.17, 5.76, 17.86], [3.46, 0.0, 17.99], [6.05, 3.35, 17.99], [3.75, 2.61, 18.12], [7.21, 2.61, 19.97], [6.92, 0.0, 20.1], [2.58, 3.35, 20.1], [2.71, 5.76, 20.23], [3.59, 2.41, 22.09], [6.05, 3.35, 22.22], [3.46, 0.0, 22.22], [6.33, 5.96, 22.35], [2.87, 5.98, 24.23], [2.58, 3.36, 24.33], [0.01, 0.02, 24.32], [7.03, 2.42, 24.47], [6.23, 5.75, 26.28], [7.09, 13.1, 26.68], [5.98, 3.34, 26.46], [3.73, 2.45, 26.54], [7.12, 2.72, 28.48], [6.47, 0.18, 28.05], [2.31, 3.72, 27.96], [2.67, 5.7, 29.05], [8.06, 12.72, 6.85], [7.49, 10.48, 7.96], [4.7, 6.89, 7.97], [5.17, 9.19, 7.51], [4.52, 12.53, 9.42], [2.0, 6.54, 9.27], [4.27, 10.12, 9.53], [8.94, 9.23, 9.72], [5.44, 9.34, 11.51], [5.15, 6.71, 11.66], [7.75, 10.03, 11.65], [7.86, 12.45, 11.74], [8.76, 9.1, 13.63], [4.29, 10.04, 13.76], [8.63, 6.7, 13.76], [4.58, 12.66, 13.89], [8.04, 12.66, 15.74], [7.76, 10.04, 15.87], [5.17, 6.7, 15.87], [5.3, 9.1, 16.0], [4.42, 12.45, 17.86], [8.63, 6.7, 17.99], [4.29, 10.04, 17.99], [8.92, 9.31, 18.12], [5.46, 9.31, 19.97], [5.17, 6.7, 20.1], [7.76, 10.04, 20.1], [7.88, 12.45, 20.23], [8.76, 9.1, 22.09], [4.29, 10.04, 22.22], [8.63, 6.7, 22.22], [4.58, 12.66, 22.35], [8.05, 12.67, 24.22], [7.73, 10.05, 24.32], [5.18, 6.7, 24.33], [5.27, 9.11, 24.46], [4.48, 12.44, 26.25], [1.91, 6.42, 26.68], [4.2, 10.04, 26.43], [8.86, 9.17, 26.55], [5.33, 9.45, 28.46], [4.7, 6.9, 28.07], [7.45, 10.45, 27.97], [7.84, 12.43, 29.07], [3.57, 5.3, 54.6], [4.75, 7.22, 53.27], [4.77, 7.22, 50.48], [7.05, 3.39, 49.16], [4.73, 7.22, 46.01], [5.93, 5.31, 44.68], [5.92, 5.3, 41.89], [4.73, 7.21, 40.57], [5.89, 5.31, 37.42], [7.07, 7.22, 36.09], [3.63, 9.16, 33.35], [5.9, 5.32, 31.93], [7.03, 3.39, 54.6], [8.22, 5.3, 53.27], [8.23, 5.3, 50.48], [3.59, 1.47, 49.16], [8.2, 5.31, 46.01], [2.47, 3.4, 44.68], [2.47, 3.39, 41.89], [8.19, 5.3, 40.57], [2.43, 3.39, 37.42], [3.62, 5.31, 36.08], [7.07, 7.21, 33.32], [2.43, 3.38, 31.97], [3.54, 12.95, 54.6], [1.31, 1.48, 53.27], [1.32, 1.48, 50.48], [7.02, 11.04, 49.16], [1.29, 1.48, 46.01], [5.9, 12.96, 44.68], [5.9, 12.95, 41.89], [1.28, 1.47, 40.57], [5.87, 12.96, 37.42], [3.63, 1.48, 36.09], [7.07, 3.4, 33.28], [5.84, 12.96, 31.98], [3.58, 1.48, 54.6], [4.76, 3.39, 53.27], [4.78, 3.39, 50.48], [3.56, 12.95, 49.16], [4.74, 3.39, 46.01], [5.94, 1.48, 44.68], [5.94, 1.48, 41.89], [4.74, 3.39, 40.57], [5.9, 1.48, 37.42], [7.08, 3.4, 36.08], [3.64, 5.31, 33.28], [5.88, 1.47, 31.96], [3.55, 9.13, 54.6], [4.74, 11.04, 53.27], [4.75, 11.04, 50.48], [7.03, 7.21, 49.16], [4.72, 11.05, 46.01], [5.91, 9.14, 44.68], [5.91, 9.13, 41.89], [4.72, 11.04, 40.57], [5.88, 9.13, 37.42], [7.06, 11.05, 36.08], [3.58, 12.97, 33.32], [5.89, 9.13, 32.0], [7.01, 11.04, 54.6], [8.2, 12.96, 53.27], [8.21, 12.95, 50.48], [3.57, 9.12, 49.16], [8.17, 12.96, 46.01], [9.37, 11.05, 44.68], [9.37, 11.04, 41.89], [8.17, 12.95, 40.57], [9.33, 11.05, 37.42], [3.59, 12.96, 36.09], [3.62, 1.47, 33.31], [9.35, 11.04, 31.99], [7.02, 7.21, 54.6], [8.21, 9.13, 53.27], [8.22, 9.13, 50.48], [3.58, 5.3, 49.16], [8.18, 9.13, 46.01], [2.46, 7.22, 44.68], [2.46, 7.22, 41.89], [8.18, 9.12, 40.57], [2.42, 7.22, 37.42], [3.61, 9.14, 36.11], [7.07, 11.06, 33.3], [2.43, 7.26, 32.03]], "largest_force_eV_per_A": 0.013}, "run_times": ["structure search with the learned potential PET-MAD and D3 (172 atoms): 263 s on 16 vCPUs (AMD EPYC).", "r²SCAN+rVV10 potentials and edges of a bulk crystal in our DFT code, 2 runs (4 to 8 atoms): 7 to 8 s each on 16 vCPUs (Intel Xeon).", "HSE06 band edges of a bulk crystal in our DFT code, 2 runs (4 to 8 atoms): 13 to 15 s each on 16 vCPUs (AMD EPYC).", "r²SCAN+rVV10 relaxation of a slab in our DFT code, 3 runs (84 to 172 atoms): 98 to 1,081 s each on 16 vCPUs (Intel Xeon).", "r²SCAN+rVV10 single point of a slab in our DFT code, 3 runs (84 to 172 atoms): 110 to 1,124 s each on 16 vCPUs (Intel Xeon)."]}